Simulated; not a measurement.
{"formula": "AlCrS3", "space_group": "Pnma", "property": "a calculation that gave no result", "of": {"calculation": "magnetocrystalline anisotropy", "settings": {"functional": "r2SCAN", "self-consistent": false}}, "method": {"name": "magnetocrystalline anisotropy, for the crystal as relaxed in r²SCAN", "program": "dft"}, "notes": ["The remaining notes are on the crystal's structure and ground state.", "r²SCAN can choose the wrong magnetic order, or give one to a crystal that really has none."], "caution": "The crystal's structure or ground state is in some doubt; see the notes after the results.", "structure": {"cell": {"a": 9.751, "b": 3.58, "c": 11.819}, "sites": [["Al", "4c", 0.2322, 0.25, 0.2046], ["Cr", "4c", 0.4045, 0.25, 0.8898], ["S", "4c", 0.2618, 0.25, 0.3917], ["S", "4c", 0.4045, 0.25, 0.6812], ["S", "4c", 0.4245, 0.25, 0.0962]], "relaxed_in": "r²SCAN", "starting_structure": "a guess, made by putting other elements into another crystal's structure, and relaxing or resizing it with learned potentials"}, "ground_state": {"method": "r²SCAN", "program": "dft", "energy_above_hull_meV_per_atom": 0, "magnetic_order": "antiferromagnetic"}, "notes_on_the_results": {"notes": ["The anisotropy is not settled, since the spins' response to spin–orbit coupling comes out unstable. An unstable response may be the method's fault, or the calculated collinear order may be no minimum.", "The remaining notes are on the crystal's structure and ground state.", "Without a U, the gap in r²SCAN of a compound with moments on an open d shell can be several times too narrow."]}, "run_times": {"this_calculation": ["r²SCAN single point with force-theorem magnetic anisotropy, stopped by an error, 3 runs (20 atoms, 24 k-points, spin-polarised): 37 to 70 s each on 16 vCPUs (AMD EPYC), summing to 2.4 min."]}}